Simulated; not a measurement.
{"reaction": "RuCl2(CO)2 + CH3OH → RuH(CH3O)Cl2(CO)2", "what": "Oxidative addition in the gas: the metal inserts into the O–H bond of CH3OH.", "about": "One reaction of two uncharged molecules in the gas. The first is a precursor for atomic layer or chemical vapour deposition, a fragment of one or the product of its earlier exchanges, and the other a co-reactant, etchant, by-product or radical that it may meet. Such reactions run where doses overlap, and are only analogues of those on a surface. The reaction was listed by rule, so the same pair may react faster in another way, and its molecules may never have been made. Each is taken as a monomer, though some, such as BH3 and many of Al's, dimerise. Formulas show which atoms are joined, and no multiple bonds.", "method": {"program": "PySCF 2.15.1, in Gaussian basis sets with density fitting. Elements beyond Kr have scalar-relativistic core potentials, and lighter ones no relativity.", "search": "The learned potential OrbMol-v2 searched each molecule's shapes, conformers and spins. It sought the path from random guesses with the bonds half made, and by drawing the free molecules together, and followed each saddle down on both sides. Isomers of one complex are taken to interconvert freely.", "structures": "The lowest few forms of each molecule and the lowest path's saddles were relaxed in ωB97X-D3(BJ), in def2-TZVP with def2-SVP on C and H. So were that path's intermediates, and the reactants' complex and the deepest one where the potential binds them by over 34 kJ/mol, in one whole spin. That functional also gave the harmonic vibrations (by finite differences), the dipoles, the Mayer bond orders and the Hirshfeld charges, whose free atoms are spherical, spin-restricted Hartree–Fock ones.", "energies": "Single points on those structures in def2-TZVPD, with no counterpoise correction. ωB97M-V is the main method, and each molecule has the spin that is lowest in it. Open shells are unrestricted, and so is a singlet saddle, pair's complex or molecule with a partly filled d shell, where ωB97X-D3(BJ) finds that lower. Those states were tested for stability only in that functional, from which the others start. The d⁰ molecules of Cr, Ru and Os were tested too, unless a doubt says otherwise, but are taken as open shells only where all four functionals prefer that by 8 kJ/mol or more, since exact exchange favours it. Other singlet molecules are restricted and untested. r²SCAN has no exact exchange, and usually puts barriers too low. Spin–orbit coupling is left out, but for the levels of free O, OH and halogen atoms, which are from separate first-order PBE0 runs in our DFT code.", "CCSD(T)": "On restricted Hartree–Fock orbitals with a frozen core, in def2-TZVPP, plus MP2's change on going to def2-QZVPP. It isn't extrapolated to a complete basis. Transition metals' outer s and p shells, and the d shells of Ga to Br and In to I, are correlated in these valence bases with no counterpoise correction, which overbinds their saddles and complexes (by up to 26 kJ/mol, or 39%, in a few tests in MP2).", "thermal_terms": "Ideal gases at 1 bar, of rigid rotors with unscaled harmonic vibrations, each in one conformer. The entropy of modes under about 100 cm⁻¹ is damped by Grimme's formula. All the methods share these terms.", "rates": "Transition-state theory from the free reactants over each saddle, with Eckart's tunnelling. That is in series with their meeting, as hard spheres 5 Å across, and with the products' parting, by detailed balance with such a meeting (or for a single product, with its falling apart at kT/h). They're forward rates, in the limit of high pressure, with any complex in a steady state. An error of 10 kJ/mol changes one eightfold at 300 °C. The shared entropies' error can be tenfold too, and isn't in the spread."}, "known_errors": ["Against measurements on small molecules, ωB97M-V missed three of our five marks. Its reaction enthalpies are off by 7 kJ/mol on average (8%) in 27 cases with no transition metal, which passed, and by 20 (24%) in 14 with one, which missed. Its 16 rates of abstraction are off threefold on average, which passed. Its 12 other rates are off twentyfold, and their changes between like cases by 106%, which missed. The worst are its only two of transition metals: Ti(NMe2)4 with NH3 is ten million times too slow, for no known reason, and Fe(CO)4 with H2, which changes spin, 20,000 times too fast. Its 20 activation energies are off by 7 kJ/mol (42%), which missed. In that order CCSD(T), which lacks that Ti case, is off by 6%, 16%, elevenfold, eightfold and 21%. Four more cases have no calculated rate. Nearly all the rates are of silanes and germanes, and none is of Mo, W, Ru, Rh or Ir, nor of an exchange between centres, a silylation, an addition to an oxo or a transfer of O.", "In 47 random cases with a rate, most of them small, a separate search from other random starts gave one over ten times higher in 1 (2%), by 300,000 times, and over ten times lower in 2.", "DFT refines only the potential's lowest saddle for a stage, unless that fails. "], "molecules": {"RuCl2(CO)2": {"spin": "singlet", "charges_e": ["Ru +0.47"], "dipole_D": 1.13, "symmetry_number": 2}, "CH3OH": {"spin": "singlet", "reacting_bonds": ["O–H 0.96 Å, order 0.98"], "charges_e": ["O -0.26"], "dipole_D": 1.78, "symmetry_number": 1}, "RuH(CH3O)Cl2(CO)2": {"spin": "singlet", "other_spins_over_it_kJ_mol": {"triplet": {"ωB97M-V": 32.3, "PW6B95-D3(BJ)": 25.5, "PBE0-D3(BJ)": 23.4, "r²SCAN-D4": 18.6}}, "reacting_bonds": ["Ru–O 1.86 Å, order 0.92", "Ru–H 1.56 Å, order 0.84"], "charges_e": ["Ru +0.45"], "dipole_D": 3.88, "symmetry_number": 1}}, "the_parted_bond_in_the_product": "O–H 2.42 Å, order 0.05", "reaction_enthalpy_at_298_K_kJ_mol": {"ωB97M-V": 91.8, "PW6B95-D3(BJ)": 97.9, "PBE0-D3(BJ)": 99.6, "r²SCAN-D4": 70.9, "CCSD(T)": 74.7, "range": "28.7 kJ/mol, 33% of their mean size", "signs": "agree"}, "of_which_zero_point_kJ_mol": -1.5, "reaction_entropy_at_298_K_J_mol_K": -166.2, "ωB97M-V_reaction_free_energy_at_1_bar_kJ_mol": {"100 °C": 154.0, "200 °C": 170.5, "300 °C": 186.8, "400 °C": 202.8}, "paths": [{"whole_spin": "singlet", "tries": 256, "path": "The lowest found. A lower one may exist.", "stages": [{"saddle_between": "the reactants' complex and the product, by descents in DFT", "imaginary_mode_cm-1": "941i", "enthalpy_over_the_free_reactants_at_298_K_kJ_mol": {"ωB97M-V": 124.3, "PW6B95-D3(BJ)": 129.5, "PBE0-D3(BJ)": 128.1, "r²SCAN-D4": 103.1, "CCSD(T)": 107.6, "range": "26.4 kJ/mol, 22% of their mean size", "signs": "agree"}, "of_which_zero_point_kJ_mol": -6.5, "entropy_at_298_K_J_mol_K": -169.7, "parting": ["O–H 1.58 Å, order 0.22"], "forming": ["Ru–O 1.97 Å, order 0.62", "Ru–H 1.58 Å, order 0.66"], "charge_on_the_first_reactants_atoms_e": 0.07, "structure_Å": "Ru 0.00 0.00 0.00; C 1.68 0.98 -0.02; O 2.67 1.52 -0.05; C 0.56 -1.46 1.01; O 0.86 -2.34 1.65; Cl 0.99 -1.33 -1.65; Cl -2.01 -1.14 -0.19; C -2.31 1.64 1.05; H -2.52 0.90 1.84; H -2.99 1.44 0.21; H -2.49 2.66 1.45; O -0.95 1.60 0.65; H -0.03 0.61 1.45"}], "lowest_complexes_found": [{"what": "the reactants' complex", "enthalpy_over_the_free_reactants_at_298_K_kJ_mol": {"ωB97M-V": -126.6, "PW6B95-D3(BJ)": -116.4, "PBE0-D3(BJ)": -116.7, "r²SCAN-D4": -116.2, "range": "10.4 kJ/mol, 9% of their mean size", "signs": "agree"}, "entropy_at_298_K_J_mol_K": -161.2, "parting": ["O–H 0.97 Å, order 0.92"], "forming": ["Ru–O 2.12 Å, order 0.31", "Ru–H 2.55 Å, order 0.00"], "charge_on_the_first_reactants_atoms_e": -0.19}]}], "rates": {"°C": [100, 200, 300, 400], "log10_rate_constant_cm3_per_molecule_and_s": {"ωB97M-V": [-32.4, -28.6, -26.1, -24.2], "PW6B95-D3(BJ)": [-33.1, -29.2, -26.5, -24.6], "PBE0-D3(BJ)": [-32.9, -29.0, -26.4, -24.5], "r²SCAN-D4": [-29.4, -26.3, -24.1, -22.6], "CCSD(T)": [-30.1, -26.8, -24.5, -22.9], "range": [3.7, 2.9, 2.4, 2.0]}, "ωB97M-V_log10_chance_per_collision": [-23.0, -19.3, -16.8, -15.0], "ωB97M-V_limited_at_300_°C_by": "a saddle", "ωB97M-V_tunnelling_factor_at_the_highest_saddle": [1.8, 1.4, 1.3, 1.2]}, "doubts": ["A single product has to lose its energy in collisions, so at a reactor's low pressure the rate can be far lower, or the product may fall apart in another way.", "Some of these results are doubtful; see the notes after them."], "notes_on_the_results": {"doubts": ["At 100 °C and 1 bar a complex's free energy in ωB97M-V is 66 kJ/mol under both the free reactants' and the products'. So once collisions have cooled it the pair can be held there, and the products may come far more slowly than this rate, which counts only free reactants."]}, "run_times": ["search over shapes, conformers and spins, with the learned potential OrbMol-v2, 3 runs (6 to 13 atoms): 12 to 130 s each on 4 vCPUs (AMD EPYC, Intel Xeon).", "ωB97X-D3(BJ) relaxations and vibrations, and single points in four functionals, in PySCF, 2 runs (7 to 13 atoms): 2,445 to 4,924 s each on 16 vCPUs (AMD EPYC).", "ωB97X-D3(BJ) relaxations and vibrations, and single points in four functionals, in PySCF (6 atoms): 31 s on 4 vCPUs (AMD EPYC).", "search for a reaction's path, with the learned potential OrbMol-v2, 3 runs (13 atoms): 256 to 414 s each on 16 vCPUs (AMD EPYC).", "ωB97X-D3(BJ) saddle search and vibrations, and single points in four functionals, in PySCF (13 atoms): 2,538 s on 8 vCPUs (Intel Xeon).", "ωB97X-D3(BJ) relaxation of a complex, its vibrations, and single points in four functionals, in PySCF (13 atoms): 1,351 s on 8 vCPUs (AMD EPYC).", "CCSD(T) in a triple-zeta basis, and MP2 in that and a quadruple-zeta one, in PySCF, 2 runs (13 atoms): 3,984 to 4,323 s each on 32 vCPUs (AMD EPYC).", "CCSD(T) in a triple-zeta basis, and MP2 in that and a quadruple-zeta one, in PySCF (7 atoms): 521 s on 16 vCPUs (AMD EPYC).", "CCSD(T) in a triple-zeta basis, and MP2 in that and a quadruple-zeta one, in PySCF (6 atoms): 21 s on 4 vCPUs (AMD EPYC)."]}